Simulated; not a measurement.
{"property": "local vibrational modes of a defect", "host": "wurtzite GaN", "formula": "GaN", "defect": "F on a site of N paired with Sc on a site of Ga", "symbol": "F_N–Sc_Ga", "charge": "+2", "space_group_of_the_host": "P6_3mc", "series": ["Local modes of F on a site of N paired with another defect, in wurtzite GaN", "Local modes of F_N–Sc_Ga in wurtzite GaN, by charge", "Local modes of F_N–Sc_Ga(+2) across hosts"], "method": "Every value is calculated by DFT, and not measured, in the plane-wave PAW program VASP 6.6.1, and is in the meta-GGA r²SCAN unless it's under another method's name. The cell has 72 sites, on the lattice of r²SCAN in our DFT code, with one mean-value k-point, a cutoff of 500 eV and the PAW files F_GW_new, Ga_d_GW, N_GW_new and Sc_sv_GW. Its charge has a uniform background, and its forces no correction for that. Each run began with a rough one in PBEsol, from neutral atoms, whose mismatch in charge can set off a BRMIX warning there. The form and spin that it starts from were the lowest at this charge in HSE06, in a search of many sites, shapes and spins in our DFT code, on an earlier build, in which this charge is stable for some Fermi levels. That leaves out states whose carrier spreads into the host's bands. Such a search misses a lower form in about 4% of cases. r²SCAN relaxed that start, and moved the light atom (F#1) by ±0.02 Å along three axes. The other force constants began as the perfect supercell's in r²SCAN, with guessed springs for new bonds. Those that a local mode needs were then calculated, by further moves along it, until at least 95% of it lay along calculated moves. That analysis is by our own code. To compare methods, the screened hybrid HSE06 and the GGAs PBEsol and RPBE were each set to relax the defect in that cell, and to move it there along the highest of those modes, up to three (only the highest of a degenerate set), allowing for a small change in their shape. All keep that one lattice. Each method's own would change its values. There is no dispersion term, spin–orbit coupling, temperature or zero-point expansion of the lattice.", "lab_check": "For modes of heavier atoms, r²SCAN passed a check against 45 measured lines in semiconductors, with none in an oxide. It found no mode for one. Its harmonic values of the rest were 2.0% off on average and 9% at worst, and its changes between defects in one host were 8% off, with the right sign in 269 of the 270 that were over 3%. HSE06 was about 2% off, and PBEsol and RPBE 3 to 4% too low. Over both H and heavier atoms, 45 isotope shifts were 4.6% off. Most of the measured lines were read in abstracts, reviews and tables, and no mode in a gap of the host's bands was among them.", "known_error": "In 95 defects in oxides, nitrides and other crystals with wide gaps, a cell of about twice this size changed local modes by 0.5% on average and 2.6% at most, but for one that relaxed otherwise. A 2×2×2 k-mesh changed those of about 120 defects by 0.2% on average and 3% at most. Harder PAW files at 950 eV changed 115 defects' modes by 0.5% on average and 7% at most. Moving every atom changed three defects' by at most 0.2%. A mode near a band's edge can count as local in one cell and not in another, and one can be missed if it's weakly localised, above all in a gap, or if it lies mostly on a displaced neighbour. Under 1,000 cm⁻¹ HSE06's values, which come from its forces, are now and then rough. ", "definitions": "A local mode here lies outside the perfect crystal's phonon bands (over 1% above their top, or in a gap and 2.5% clear of them), and has at least 30% of its kinetic energy on the light atoms and their neighbours. The defect's other atoms may have modes of their own, which are given apart, and only where they were calculated and lie over 2% above the bands. The point group is that of the atoms within about 3 Å of the defect, to 0.05 Å. Modes that it makes degenerate are given as one, at their mean, since the cell's shape and its k-points can split them, and can lower the point group too. Wavenumbers are harmonic unless they're called anharmonic, and are for each element's commonest isotope. Whether a mode shows in infrared absorption or Raman scattering isn't calculated. A light atom's force constants and own wavenumbers are with every other atom held, along its three principal axes, and aren't lines of a spectrum. Its quartiles are those of the wavenumbers among which its kinetic energy along that axis is shared once all atoms move. Inside the host's bands these are rough, since they rest mostly on the perfect crystal's force constants, and are no sharp lines. A small v is a vacancy.", "structure_in_r²SCAN": {"shape": "One Sc lies on a 4-fold site of Ga, with 3 N at 2.02 to 2.05 Å and 1 F at 2.09 Å. One F lies on a 4-fold site of N, with 1 Sc at 2.09 Å and 3 Ga at 2.18 to 2.28 Å. Those two atoms are 2.09 Å apart.", "point_group": "Cs", "atoms_Å": {"F#1": "0.000 0.000 0.000", "Sc#2": "1.737 0.981 0.621", "Ga#3": "-1.700 1.128 0.772", "Ga#4": "0.133 -2.045 0.769", "Ga#5": "0.137 0.067 -2.278"}, "largest_force_left_eV/Å": 0.007}, "electrons_in_r²SCAN": {"net_spin_μB": 0, "least_gap_within_one_spin_at_the_k_point_eV": 3.44, "energies_of_other_net_spins_above_it_unrelaxed_eV": {"2 μB": 3.42}}, "top_of_the_host's_phonon_bands_in_r²SCAN": "742 cm⁻¹, from the force constants of a perfect cell of 156 sites. Those lack the long-range field of the longest longitudinal optical waves, which may lie higher, or in a gap. Without that field a gap among the optical bands can also close, and a mode in it then isn't listed.", "local_modes": [{"r²SCAN_wavenumber_cm⁻¹": 424, "degeneracy": 1, "lies": "in the gap between the host's phonon bands, from 342 to 538 cm⁻¹", "motion": "It mainly stretches Sc#2–F#1.", "shares_of_its_kinetic_energy": {"F#1": 0.59, "Sc#2": 0.33}, "moves_for_a_longest_of_1": {"F#1": "-0.83 -0.47 -0.30", "Sc#2": "0.40 0.23 0.15"}, "changes_of_bonds_with_those_moves": {"F#1–Sc#2": 1.48, "F#1–Ga#3": -0.27, "F#1–Ga#4": -0.25, "F#1–Ga#5": -0.2}, "direction_of_F#1's_move": "73° from the c axis", "by_method_cm⁻¹": {"r²SCAN": 424, "HSE06": 422, "PBEsol": 414, "RPBE": 420}, "methods'_range_as_%_of_their_mean": 2.4}], "light_atoms_in_r²SCAN": [{"atom": "F#1", "neighbours_Å": {"Sc#2": 2.089, "Ga#3": 2.182, "Ga#4": 2.188, "Ga#5": 2.283}, "principal_axes": [{"axis": "-0.84 -0.47 -0.28", "force_constant_eV/Å²": 9.37, "own_wavenumber_cm⁻¹": 366, "quartiles_cm⁻¹": [250, 420, 420]}, {"axis": "-0.51 0.85 0.10", "force_constant_eV/Å²": 3.78, "own_wavenumber_cm⁻¹": 233, "quartiles_cm⁻¹": [220, 220, 220]}, {"axis": "-0.19 -0.23 0.96", "force_constant_eV/Å²": 3.35, "own_wavenumber_cm⁻¹": 219, "quartiles_cm⁻¹": [200, 200, 220]}]}], "bonds_by_method_Å": {"F#1–Sc#2": {"r²SCAN": 2.089, "HSE06": 2.08, "PBEsol": 2.081, "RPBE": 2.092}}, "host_crystal": {"primitive_cell_Å": ["3.1839 0.0000 0.0000", "-1.5920 2.7574 0.0000", "0.0000 0.0000 5.1846"], "supercell_matrices": {"72 sites": [[-2, 1, 1], [2, -1, 1], [3, 3, 1]]}}, "run_times": ["r²SCAN relaxation, force constants and local modes, in VASP, in the small cell (72 atoms): 1,294 s on 16 vCPUs (AMD EPYC).", "HSE06 relaxation and displacements, in VASP, in the small cell (72 atoms): 2,866 s on 32 vCPUs (AMD EPYC).", "PBEsol relaxation and displacements, in VASP, in the small cell (72 atoms): 228 s on 16 vCPUs (Intel Xeon).", "RPBE relaxation and displacements, in VASP, in the small cell (72 atoms): 388 s on 16 vCPUs (AMD EPYC).", "r²SCAN single point at another spin, in VASP, in the small cell (72 atoms): 191 s on 16 vCPUs (AMD EPYC)."]}